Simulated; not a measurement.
{"formula": "Sr3In2(PO4)4", "space_group": "P2_1/c", "property": "effective masses", "method": {"name": "r²SCAN without spin–orbit coupling or phonons, as the bare bands' conductivity masses, averaged over each edge's carriers at 300 K", "program": "The DFT code and BoltzTraP2 26.3.1", "known_error": "We have no test on bands as narrow as its holes', whose masses depend strongly on the functional, and whose real carriers often hop as small polarons, while in our tests the electrons' masses of 12 semiconductors were 8% off HSE06's."}, "notes": ["A carrier's mass is the harmonic mean over directions.", "The distance to the next band is the least at one k-point, among the states within 0.1 eV of the edge.", "A density-of-states mass gives the effective density of states at 300 K, and can lie under the conductivity mass where a band isn't parabolic.", "The remaining notes are on the crystal's structure and ground state.", "The gap in r²SCAN is typically 20 to 30% too narrow, by our tests."], "values": {"electron_mass_mₑ": 0.52, "electron_masses_by_direction_mₑ": {"along b": 0.47, "at 20° from the normal to the bc plane": 0.52, "at 20° from c": 0.58}, "electron_density_of_states_mass_mₑ": 0.51, "effective_density_of_conduction_states_at_300_K_per_cm3": 9.2e+18, "conduction_bottom_at": "Γ", "distance_to_the_next_conduction_band_eV": 1.28, "hole_mass_mₑ": 15, "hole_masses_by_direction_mₑ": {"at 10° from a": 12, "along b": 13, "at 10° from the normal to the ab plane": 24}, "hole_density_of_states_mass_mₑ": 13, "effective_density_of_valence_states_at_300_K_per_cm3": 1.1e+21, "valence_top_at": "Γ", "distance_to_the_next_valence_band_eV": 0.0}, "structure": {"cell": {"a": 8.721, "b": 9.716, "c": 8.89, "beta": 116.03}, "sites": [["Sr", "2a", 0, 0, 0], ["Sr", "4e", 0.2493, 0.158, 0.4483], ["In", "4e", 0.265, 0.6359, 0.27], ["P", "4e", 0.0321, 0.6333, 0.8499], ["P", "4e", 0.4098, 0.5784, 0.6954], ["O", "4e", 0.0408, 0.5087, 0.2303], ["O", "4e", 0.0749, 0.704, 0.7163], ["O", "4e", 0.0972, 0.2236, 0.6251], ["O", "4e", 0.1932, 0.5979, 0.0098], ["O", "4e", 0.2833, 0.6204, 0.5166], ["O", "4e", 0.3257, 0.0377, 0.2474], ["O", "4e", 0.4155, 0.0407, 0.7963], ["O", "4e", 0.4485, 0.7048, 0.816]], "relaxed_in": "r²SCAN", "starting_structure": "a guess, made by putting other elements into another crystal's structure, and relaxing or resizing it with learned potentials"}, "ground_state": {"method": "r²SCAN", "program": "dft", "energy_above_hull_meV_per_atom": 0, "magnetic_order": "none"}, "run_times": {"this_property": ["r²SCAN single point with band energies, 7 runs (50 atoms, 16 k-points): from 14 s (bands at 1 k-point) to 7.1 min (bands at 320 k-points) on 16 vCPUs (Intel Xeon), summing to 14 min.", "BoltzTraP2, band interpolation and Boltzmann transport (50 atoms, 14 bands, 399 irreducible k-points): 13 s on 4 vCPUs (AMD EPYC).", "Together these used 3.8 vCPU-hours."]}}